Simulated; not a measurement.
{"series": "Adsorption of fluorinating gases on Si(100)-(2×1), with one OH and one H on each dimer, and every OH on the same side of the row", "what_changes": "the gas", "about": "These values are gathered from the members' own records, and the series may have further members that aren't given here. A pair of members is compared in the methods that have both. The methods disagree on it if two put it in opposite orders, each by more than any stated margin, and it's otherwise too close to tell if one is within that margin. Signs are counted likewise. A percentage is null where the mean size is within the margin. Agreement between methods doesn't show that they're right.", "quantities": [{"quantity": "adsorption energy, in eV", "methods_and_checks": ["Plane-wave PAW DFT, with one adsorbate in a periodic slab's cell. A learned potential proposed the poses, r²SCAN+rVV10 relaxed the best, and the other functionals took its lowest structure, which they relaxed again on metals and left as it was elsewhere, so another form may be lower in them. Each value is for the lowest structure found in which the adsorbate stays whole, counted from the clean slab and the free adsorbate, and is negative for binding. A member that reacted in every start, or in effect in its lowest structure, is missing. Reactions weren't searched for and no barrier was calculated, so a member with no remark on a lower product may be only metastable too. Members can also differ in their cell, as each one's coverage shows, and unlike surfaces in their slab's thickness and in how fully they're ended."], "members": [{"member": "HF", "note": "0.8 per nm²; hydrogen-bonded; counted from a metastable form of the clean slab; its class is unchecked against measurements", "r²SCAN+rVV10": -0.73, "rev-vdW-DF2": -0.7, "RPBE-D3": -0.61, "HSE06-D3": -0.69, "ωB97M-V": -0.66}, {"member": "NF3", "note": "0.8 per nm²; no bond to the surface; counted from a metastable form of the clean slab; the search also met a lower product of a reaction, at -10.48 eV in r²SCAN+rVV10; its class is unchecked against measurements", "r²SCAN+rVV10": -0.23, "rev-vdW-DF2": -0.15, "RPBE-D3": -0.07, "HSE06-D3": -0.11, "ωB97M-V": -0.21}, {"member": "SF4", "note": "0.8 per nm²; hydrogen-bonded; counted from a metastable form of the clean slab; the search also met a lower product of a reaction, at -2.28 eV in r²SCAN+rVV10; its class is unchecked against measurements", "r²SCAN+rVV10": -0.52, "rev-vdW-DF2": -0.48, "RPBE-D3": -0.37, "HSE06-D3": -0.44, "ωB97M-V": -0.47}, {"member": "SF6", "note": "0.8 per nm²; no bond to the surface; counted from a metastable form of the clean slab; the search also met a lower product of a reaction, at -3.87 eV in r²SCAN+rVV10; its class is unchecked against measurements", "r²SCAN+rVV10": -0.26, "rev-vdW-DF2": -0.19, "RPBE-D3": -0.17, "HSE06-D3": -0.22, "ωB97M-V": -0.26}, {"member": "ClF3", "note": "0.8 per nm²; Cl partly bonded to the surface's O at 2.27 Å, hydrogen-bonded; counted from a metastable form of the clean slab; the search also met a lower product of a reaction, at -11.18 eV in r²SCAN+rVV10; its class is unchecked against measurements", "r²SCAN+rVV10": -0.73, "rev-vdW-DF2": -0.76, "RPBE-D3": -0.6, "HSE06-D3": -0.49, "ωB97M-V": -0.45}, {"member": "XeF2", "note": "0.8 per nm²; hydrogen-bonded; counted from a metastable form of the clean slab; the search also met a lower product of a reaction, at -7.21 eV in r²SCAN+rVV10; its class is unchecked against measurements", "r²SCAN+rVV10": -0.46, "rev-vdW-DF2": -0.41, "RPBE-D3": -0.35, "HSE06-D3": -0.45, "ωB97M-V": -0.45}], "agreement": {"margin": 0.05, "all methods": {"on_each_member's_sign": {"agree": 6, "disagree": 0}, "on_each_pair's_order": {"agree": 10, "disagree": 1, "too_close_to_tell": 4}}, "rev-vdW-DF2 against r²SCAN+rVV10": {"on_each_member's_sign": {"agree": 6, "disagree": 0}, "on_each_pair's_order": {"agree": 13, "disagree": 0, "too_close_to_tell": 2}, "mean_difference": 0.04, "mean_absolute_difference_as_percent_of_the_mean_size": 10.2, "mean_absolute_difference_in_changes_between_members_as_percent_of_their_mean_size": 17.1}, "RPBE-D3 against r²SCAN+rVV10": {"on_each_member's_sign": {"agree": 6, "disagree": 0}, "on_each_pair's_order": {"agree": 12, "disagree": 0, "too_close_to_tell": 3}, "mean_difference": 0.127, "mean_absolute_difference_as_percent_of_the_mean_size": 25.9, "mean_absolute_difference_in_changes_between_members_as_percent_of_their_mean_size": 12.1}, "HSE06-D3 against r²SCAN+rVV10": {"on_each_member's_sign": {"agree": 6, "disagree": 0}, "on_each_pair's_order": {"agree": 10, "disagree": 0, "too_close_to_tell": 5}, "mean_difference": 0.0883, "mean_absolute_difference_as_percent_of_the_mean_size": 18.1, "mean_absolute_difference_in_changes_between_members_as_percent_of_their_mean_size": 36.0}, "ωB97M-V against r²SCAN+rVV10": {"on_each_member's_sign": {"agree": 6, "disagree": 0}, "on_each_pair's_order": {"agree": 10, "disagree": 0, "too_close_to_tell": 5}, "mean_difference": 0.0717, "mean_absolute_difference_as_percent_of_the_mean_size": 14.7, "mean_absolute_difference_in_changes_between_members_as_percent_of_their_mean_size": 40.6}}}]}